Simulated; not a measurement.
{"material": "Pmmn Cu₃Al(001) on Pnma MoO₃(100)", "family": "metals on semiconductors and insulators", "design": {"substrate": "MoO3", "film": "Cu3Al", "fit": 1}, "method": "One abrupt interface between two stoichiometric slabs in vacuum, at 0 K, with the film strained to the substrate. Indices are on the axes of each space group's standard setting. Each crystal was relaxed beforehand in r²SCAN+rVV10 in VASP. The learned potential PET-MAD ranked its faces and endings, and with D3 chose the arrangement, and but for magnetic metals and some other magnets set the film's thinning and inner displacements and each slab's far face, which DFT holds as they are. r²SCAN+rVV10 in our DFT code (PAW, 480 eV, dipole correction) relaxed up to 6 Å on each side of the interface, and the same atoms of each slab alone, for up to three pairs of endings. The values are those of the pair with the highest work of separation less the cost of its two cuts, which is the potential's less what the bare slabs gain in DFT. Band edges are those of the unstrained bulk crystals in HSE06, plus any spin–orbit shift from r²SCAN in VASP, lined up by the atoms' potentials in each slab's middle, and followed to the interface along any field there.", "check_against_measurements": {"summary": "The barriers were compared with published measurements on 249 pairs, whatever face was measured and with a pair's two barriers related by its measured gap, and were 0.45 eV off for electrons and 0.53 for holes (root mean square), with the largest misses on wide gaps. Their differences between two substrates under one metal beat predicting none, though for electrons only narrowly without the gaps of over 5 eV, but those between two metals on one substrate didn't: they were 0.44 eV off against 0.38, though 70% of those measured at 0.2 eV or more had the right sign. The works were compared with those of 62 pairs, mostly from liquid drops on ceramics or glass and then raised by 28% (the median by which the solid metals' calculated surface energies exceed their liquids' measured surface tensions), and were 0.76 J/m² too high on average, most of all on nitrides, SiC and diamond, and their differences were worse than predicting none (1.04 against 0.54 J/m²). The dipole is unchecked. Where two metals' barriers were calculated to differ by 0.65 eV or more, the measured difference was typically a third of that, so a ranking of metals is the calculation's, and may not hold in real contacts. The 25 electron barriers that were calculated at 0.6 eV or less, with 1.5 eV or more for holes, were 0.5 eV too low on average. About a fifth of the library was added after this comparison: most of its magnets, ordered alloys and semimetals, every crystal of over 24 atoms, and those with Pr, Nd or a noble gas. Eleven electron barriers with those metals, seven of them Cr's, were then 0.77 eV off, or 0.43 without Cr on BN, which was 2.2 eV too low. Three more were stopped unfinished.", "properties": {"electron barrier": {"bar": "missed, with an error in a change of substrate of 0.63 eV, against a bar of 0.40 and 1.31 for predicting no change", "least_change_taken_as_resolved": "0.65 eV"}, "hole barrier": {"bar": "missed, with an error in a change of substrate of 0.80 eV, against a bar of 0.40 and 1.71 for predicting no change", "least_change_taken_as_resolved": "0.8 eV"}}, "failed": {"a barrier's change between two metals on one substrate": "an error of 0.44 eV, against a bar of 0.40 and 0.38 for predicting no change", "work of separation": "an error in a change of 1.04 J/m², against a bar of 0.45 and 0.54 for predicting no change"}}, "known_limit": "Against measurements of liquid metals on crystals with a gap, this method's works of separation did worse than predicting no change. They are those of ideal, clean faces, and can be many times the measured ones, above all on diamond, SiC and nitrides.", "warnings": ["Nothing tests how far the two crystals would react in time, or whether this interface could be grown. Other faces, endings or oxygen contents can give very different values."], "caution": "Some of these results are doubtful; see the notes after them.", "substrate": {"formula": "MoO3", "space_group": "Pnma", "lattice_lengths_A": [13.616, 3.687, 3.901], "face": "(100)", "cells_in_the_ending": 1, "outer_planes_before_relaxing": "O, MoO at 1.8 Å, O at 2.2 Å", "on_the_relaxed_bare_face": "each element's outermost atom lies at a depth of 0.0 Å for O and 1.7 Å for Mo", "hse06_gap_eV": 3.2, "r2scan_rvv10_gap_without_spin_orbit_coupling_eV": 2.25, "spin_orbit_coupling_included": true, "bare_ionisation_energy_eV": 9.53, "bare_electron_affinity_eV": 6.33}, "film": {"formula": "Cu3Al", "space_group": "Pmmn", "lattice_lengths_A": [4.175, 5.096, 4.498], "face": "(001)", "cells_in_the_ending": 1, "outer_planes_before_relaxing": "CuAl, Cu₂ at 0.8 Å, Cu₂ at 2.2 Å", "on_the_relaxed_bare_face": "each element's outermost atom lies at a depth of 0.0 Å for Al and 0.1 Å for Cu", "note": "The lattice lengths are the unstrained crystal's, and the bare levels the strained film's.", "bare_work_function_eV": 4.55}, "fit": "4 cells of Cu₃Al(001) on 6 of MoO₃(100), with [100] along [012], in 86.3 Å² and 240 atoms; the film is strained by +4.1% and −2.5% in the plane and +0.1% along its normal", "values": {"electron_barrier_eV": 0.2, "hole_barrier_eV": 3.0, "work_of_separation_J_per_m2": 1.26, "shortest_distance_across_A": 1.74, "interface_dipole_eV": -1.98}, "standard_errors": {"electron_barrier_eV": 0.2, "hole_barrier_eV": 0.2, "interface_dipole_eV": 0.2}, "definitions": {"electron_barrier_eV": "The substrate's conduction edge less the Fermi level.", "hole_barrier_eV": "The Fermi level less the substrate's valence edge.", "work_of_separation_J_per_m2": "The energy to part the interface into two relaxed slabs, with the film still strained.", "shortest_distance_across_A": "The shortest distance between an atom of the substrate and one of the film.", "interface_dipole_eV": "How far joining raises the film's levels against the substrate's, from where a common vacuum level puts them.", "standard_errors": "Rough allowances for tied endings, a field in a slab, charge in r²SCAN's bands or a semimetal's gap on the k-mesh. They aren't statistical, and leave out the method's own error."}, "search": ["the learned potential PET-MAD, with D3's dispersion, relaxed 32 placings of 2 pairs of endings, and has a work of separation of 1.47 J/m² for this one", "MoO₃ ends, before relaxing and in one cell of its face, in O, MoO at 1.8 Å, O at 2.2 Å", "Cu₃Al ends, before relaxing and in one cell of its face, in CuAl, Cu₂ at 0.8 Å, Cu₂ at 2.2 Å"], "other_endings": ["in the same DFT with Cu₃Al ending in Cu₂, CuAl at 0.8 Å, CuAl at 2.3 Å, which ranks 0.43 J/m² behind: electron barrier 0.27 eV, hole barrier 2.93 eV, dipole −1.80 eV and work of separation 0.79 J/m², with a bare work function of 4.80 eV for Cu₃Al and Al–O nearest across (its joined cell's furthest atom, of Al, moved 0.71 Å; less sure, for charge in r²SCAN's own bands)"], "bonding": "shortest distance across 1.74 Å (Al–O, the film's atom first); contacts within 1.17 times their covalent radii and 0.7 Å of both atoms' shortest: Al–O 7.0 per nm² at 1.74–1.82 Å, Cu–O 10.4 per nm² at 1.95–2.32 Å", "structure": {"cell_A": [[3.687, 7.803, 0.0], [-7.374, 7.803, 0.0], [0.0, 0.0, 46.08]], "symbols": "O Mo O O O O Mo O O Mo O O O O Mo O O Mo O O O O Mo O O Mo O O O O Mo O O Mo O O O O Mo O O Mo O O O O Mo O O Mo O O O O Mo O O Mo O O O O Mo O O Mo O O O O Mo O O Mo O O O O Mo O O Mo O O O O Mo O O Mo O O O O Mo O O Mo O O O O Mo O O Mo O O O O Mo O O Mo O O O O Mo O O Mo O O O O Mo O O Mo O O O O Mo O O Mo O O O O Mo O Al Cu Cu Cu Cu Cu Cu Al Al Cu Cu Cu Cu Cu Cu Al Al Cu Cu Cu Cu Cu Cu Al Al Cu Cu Cu Cu Cu Cu Al Al Cu Cu Cu Cu Cu Cu Al Al Cu Cu Cu Cu Cu Cu Al Al Cu Cu Cu Cu Cu Cu Al Al Cu Cu Cu Cu Cu Cu Al Al Cu Cu Cu Cu Cu Cu Al Al Cu Cu Cu Cu Cu Cu Al Al Cu Cu Cu Cu Cu Cu Al Al Cu Cu Cu Cu Cu Cu Al", "substrate_atoms": 144, "positions_from_the_learned_potential_A": [[-2.77, 4.01, 6.5], [-2.77, 4.18, 8.16], [-2.77, 5.92, 8.38], [-0.93, 3.89, 8.7], [-2.77, 7.8, 10.54], [-0.93, 5.78, 10.84], [-0.92, 7.51, 11.07], [-0.92, 7.67, 12.73], [-2.77, 5.72, 13.33], [-2.77, 5.55, 14.99], [-2.77, 7.72, 15.21], [-0.92, 5.85, 15.52], [-2.77, 5.85, 17.34], [-0.92, 3.98, 17.65], [-0.92, 6.15, 17.87], [-0.92, 5.99, 19.54], [-2.77, 4.04, 20.13], [-2.75, 4.2, 21.78], [-2.76, 5.95, 22.01], [-0.9, 3.95, 22.38], [-2.77, 7.87, 24.08], [-1.0, 5.72, 24.62], [-0.92, 7.49, 24.6], [-1.34, 7.56, 26.48], [-2.77, 7.92, 6.5], [-2.77, 8.09, 8.16], [-2.77, 9.82, 8.38], [-0.93, 7.79, 8.7], [-2.77, 11.71, 10.54], [-0.93, 9.68, 10.84], [-0.92, 11.41, 11.07], [-0.92, 11.57, 12.73], [-2.77, 9.62, 13.33], [-2.77, 9.45, 14.99], [-2.77, 11.62, 15.21], [-0.92, 9.75, 15.52], [-2.77, 9.75, 17.34], [-0.92, 7.89, 17.65], [-0.92, 10.05, 17.87], [-0.92, 9.89, 19.54], [-2.77, 7.94, 20.13], [-2.74, 8.09, 21.79], [-2.76, 9.85, 22.03], [-0.87, 7.79, 22.47], [-2.74, 11.75, 24.21], [-0.93, 9.61, 24.54], [-0.93, 11.35, 24.47], [-0.86, 11.66, 26.24], [-2.77, 11.82, 6.5], [-2.77, 11.99, 8.16], [-2.77, 13.72, 8.38], [-0.93, 11.69, 8.7], [-6.46, 7.8, 10.54], [-4.61, 5.78, 10.84], [-4.61, 7.51, 11.07], [-4.61, 7.67, 12.73], [-2.77, 13.52, 13.33], [-2.77, 13.36, 14.99], [-6.45, 7.72, 15.21], [-4.61, 5.85, 15.52], [-2.77, 13.66, 17.34], [-0.92, 11.79, 17.65], [-4.61, 6.15, 17.87], [-4.61, 5.99, 19.54], [-2.77, 11.84, 20.13], [-2.78, 11.99, 21.79], [-2.78, 13.75, 22.03], [-0.94, 11.7, 22.35], [-6.32, 7.92, 24.28], [-4.6, 5.76, 24.38], [-4.55, 7.46, 24.53], [-4.14, 7.51, 26.38], [-6.45, 7.92, 6.5], [-6.45, 8.09, 8.16], [0.92, 2.02, 8.38], [-4.61, 7.79, 8.7], [0.92, 3.9, 10.54], [-4.61, 9.68, 10.84], [-4.61, 11.41, 11.07], [-4.61, 11.57, 12.73], [-6.45, 9.62, 13.33], [-6.45, 9.45, 14.99], [0.92, 3.82, 15.21], [-4.61, 9.75, 15.52], [0.92, 1.95, 17.34], [-4.61, 7.89, 17.65], [-4.61, 10.05, 17.87], [-4.61, 9.89, 19.54], [-6.45, 7.94, 20.13], [-6.44, 8.09, 21.79], [0.93, 2.04, 22.04], [-4.6, 7.84, 22.4], [0.87, 3.92, 24.48], [-4.54, 9.82, 24.8], [-4.62, 11.53, 24.61], [-4.68, 12.06, 26.47], [0.92, 4.01, 6.5], [0.92, 4.18, 8.16], [0.92, 5.92, 8.38], [-4.61, 11.69, 8.7], [0.92, 7.8, 10.54], [-4.61, 13.58, 10.84], [2.76, 7.51, 11.07], [2.77, 7.67, 12.73], [0.92, 5.72, 13.33], [0.92, 5.55, 14.99], [0.92, 7.72, 15.21], [-4.61, 13.65, 15.52], [0.92, 5.85, 17.34], [-4.61, 11.79, 17.65], [2.77, 6.15, 17.87], [2.77, 5.99, 19.54], [0.92, 4.04, 20.13], [0.9, 4.18, 21.78], [0.96, 5.94, 22.06], [-4.64, 11.72, 22.53], [0.9, 7.72, 24.63], [-4.52, 13.75, 24.55], [2.81, 7.71, 24.59], [3.09, 8.14, 26.4], [0.92, 7.92, 6.5], [0.92, 8.09, 8.16], [0.92, 9.82, 8.38], [2.76, 7.79, 8.7], [-2.77, 3.9, 10.54], [-0.93, 1.88, 10.84], [-0.92, 3.61, 11.07], [-0.92, 3.77, 12.73], [0.92, 9.62, 13.33], [0.92, 9.45, 14.99], [-2.77, 3.82, 15.21], [-0.92, 1.95, 15.52], [0.92, 9.75, 17.34], [2.77, 7.89, 17.65], [-0.92, 2.25, 17.87], [-0.92, 2.08, 19.54], [0.92, 7.94, 20.13], [0.94, 8.07, 21.78], [0.93, 9.82, 22.03], [2.77, 7.83, 22.46], [-2.8, 3.89, 24.05], [-0.95, 1.91, 24.32], [-0.98, 3.67, 24.68], [-1.31, 3.48, 26.42], [-2.32, 14.07, 39.58], [-3.71, 5.29, 39.53], [-3.93, 7.73, 38.92], [-1.64, 6.76, 38.92], [-4.86, 5.78, 37.38], [-2.56, 4.8, 37.38], [-5.09, 8.22, 36.68], [-2.79, 7.24, 36.66], [-2.33, 14.07, 35.2], [-3.71, 5.29, 35.19], [-3.94, 7.73, 34.43], [-1.63, 6.76, 34.43], [-4.86, 5.78, 33.02], [-2.56, 4.8, 33.02], [-5.08, 8.22, 32.23], [-2.78, 7.25, 32.22], [-2.33, 14.07, 30.85], [-3.71, 5.31, 30.81], [-3.9, 7.73, 29.97], [-1.61, 6.82, 29.94], [-4.91, 5.79, 28.66], [-2.57, 4.97, 28.62], [-5.15, 8.23, 27.9], [-2.77, 7.34, 27.54], [-4.17, 10.17, 39.58], [-1.86, 9.2, 39.53], [-2.09, 11.63, 38.92], [0.21, 10.66, 38.92], [-3.02, 9.68, 37.38], [-0.71, 8.7, 37.38], [-3.25, 12.12, 36.68], [-0.94, 11.14, 36.66], [-4.17, 10.17, 35.2], [-1.87, 9.19, 35.19], [-2.1, 11.63, 34.43], [0.21, 10.66, 34.43], [-3.02, 9.68, 33.02], [-0.71, 8.7, 33.02], [-3.26, 12.12, 32.24], [-0.94, 11.15, 32.23], [-4.18, 10.15, 30.82], [-1.84, 9.21, 30.8], [-2.11, 11.66, 30.04], [0.25, 10.71, 30.01], [-2.99, 9.68, 28.65], [-0.63, 8.79, 28.57], [-3.25, 12.04, 27.9], [-0.96, 11.16, 27.91], [0.44, 8.22, 39.58], [2.74, 7.24, 39.53], [-1.17, 1.88, 38.92], [-6.24, 8.71, 38.92], [1.59, 7.73, 37.38], [-3.48, 14.56, 37.38], [1.36, 10.17, 36.68], [-0.02, 1.39, 36.66], [0.44, 8.22, 35.2], [2.74, 7.24, 35.19], [-1.18, 1.88, 34.43], [-6.24, 8.71, 34.43], [1.59, 7.73, 33.02], [-3.48, 14.56, 33.02], [1.37, 10.16, 32.22], [-0.02, 1.39, 32.22], [0.45, 8.21, 30.8], [2.73, 7.23, 30.79], [-1.16, 1.86, 29.96], [-6.25, 8.64, 30.0], [1.59, 7.71, 28.57], [-3.5, 14.46, 28.65], [-2.3, 2.5, 27.88], [-0.04, 1.31, 27.76], [-1.4, 4.32, 39.58], [0.9, 3.34, 39.53], [0.67, 5.78, 38.92], [-4.4, 12.61, 38.92], [-0.25, 3.83, 37.38], [-5.32, 10.65, 37.38], [-0.48, 6.27, 36.68], [1.82, 5.29, 36.66], [-1.4, 4.32, 35.2], [0.9, 3.34, 35.19], [0.67, 5.78, 34.43], [-4.4, 12.61, 34.43], [-0.25, 3.83, 33.02], [-5.32, 10.66, 33.02], [-0.49, 6.27, 32.22], [1.81, 5.29, 32.22], [-1.4, 4.33, 30.78], [0.88, 3.33, 30.78], [0.65, 5.76, 29.96], [-4.45, 12.56, 30.01], [-0.24, 3.86, 28.52], [-5.38, 10.56, 28.6], [-0.37, 6.3, 27.78], [1.83, 5.22, 27.71]], "relaxed_positions_A": [[-2.77, 4.01, 6.5], [-2.77, 4.18, 8.16], [-2.77, 5.92, 8.38], [-0.93, 3.89, 8.7], [-2.77, 7.8, 10.54], [-0.93, 5.78, 10.84], [-0.92, 7.51, 11.07], [-0.92, 7.67, 12.73], [-2.77, 5.72, 13.33], [-2.77, 5.55, 14.99], [-2.77, 7.72, 15.21], [-0.92, 5.85, 15.52], [-2.77, 5.85, 17.34], [-0.92, 3.98, 17.65], [-0.92, 6.15, 17.87], [-0.92, 5.99, 19.54], [-2.77, 4.04, 20.13], [-2.74, 4.13, 21.8], [-2.76, 5.96, 22.0], [-0.89, 4.0, 22.44], [-2.78, 7.95, 24.11], [-1.01, 5.79, 24.71], [-0.96, 7.55, 24.6], [-1.48, 7.82, 26.44], [-2.77, 7.92, 6.5], [-2.77, 8.09, 8.16], [-2.77, 9.82, 8.38], [-0.93, 7.79, 8.7], [-2.77, 11.71, 10.54], [-0.93, 9.68, 10.84], [-0.92, 11.41, 11.07], [-0.92, 11.57, 12.73], [-2.77, 9.62, 13.33], [-2.77, 9.45, 14.99], [-2.77, 11.62, 15.21], [-0.92, 9.75, 15.52], [-2.77, 9.75, 17.34], [-0.92, 7.89, 17.65], [-0.92, 10.05, 17.87], [-0.92, 9.89, 19.54], [-2.77, 7.94, 20.13], [-2.75, 7.99, 21.8], [-2.75, 9.88, 22.03], [-0.87, 7.82, 22.52], [-2.71, 11.77, 24.71], [-0.92, 9.73, 24.58], [-0.89, 11.45, 24.56], [-0.34, 11.79, 26.36], [-2.77, 11.82, 6.5], [-2.77, 11.99, 8.16], [-2.77, 13.72, 8.38], [-0.93, 11.69, 8.7], [-6.46, 7.8, 10.54], [-4.61, 5.78, 10.84], [-4.61, 7.51, 11.07], [-4.61, 7.67, 12.73], [-2.77, 13.52, 13.33], [-2.77, 13.36, 14.99], [-6.45, 7.72, 15.21], [-4.61, 5.85, 15.52], [-2.77, 13.66, 17.34], [-0.92, 11.79, 17.65], [-4.61, 6.15, 17.87], [-4.61, 5.99, 19.54], [-2.77, 11.84, 20.13], [-2.76, 11.86, 21.79], [-2.76, 13.75, 22.05], [-0.93, 11.78, 22.5], [-6.37, 7.93, 24.52], [-4.61, 5.84, 24.45], [-4.59, 7.55, 24.53], [-4.27, 7.62, 26.42], [-6.45, 7.92, 6.5], [-6.45, 8.09, 8.16], [0.92, 2.02, 8.38], [-4.61, 7.79, 8.7], [0.92, 3.9, 10.54], [-4.61, 9.68, 10.84], [-4.61, 11.41, 11.07], [-4.61, 11.57, 12.73], [-6.45, 9.62, 13.33], [-6.45, 9.45, 14.99], [0.92, 3.82, 15.21], [-4.61, 9.75, 15.52], [0.92, 1.95, 17.34], [-4.61, 7.89, 17.65], [-4.61, 10.05, 17.87], [-4.61, 9.89, 19.54], [-6.45, 7.94, 20.13], [-6.47, 7.97, 21.79], [0.91, 2.03, 22.05], [-4.63, 7.92, 22.48], [0.86, 4.06, 24.39], [-4.62, 9.89, 24.83], [-4.61, 11.6, 24.67], [-5.07, 12.11, 26.63], [0.92, 4.01, 6.5], [0.92, 4.18, 8.16], [0.92, 5.92, 8.38], [-4.61, 11.69, 8.7], [0.92, 7.8, 10.54], [-4.61, 13.58, 10.84], [2.76, 7.51, 11.07], [2.77, 7.67, 12.73], [0.92, 5.72, 13.33], [0.92, 5.55, 14.99], [0.92, 7.72, 15.21], [-4.61, 13.65, 15.52], [0.92, 5.85, 17.34], [-4.61, 11.79, 17.65], [2.77, 6.15, 17.87], [2.77, 5.99, 19.54], [0.92, 4.04, 20.13], [0.94, 4.08, 21.8], [0.96, 5.92, 22.04], [-4.58, 11.78, 22.62], [0.85, 7.8, 24.66], [-4.55, 13.78, 24.71], [2.78, 7.73, 24.61], [2.91, 8.11, 26.64], [0.92, 7.92, 6.5], [0.92, 8.09, 8.16], [0.92, 9.82, 8.38], [2.76, 7.79, 8.7], [-2.77, 3.9, 10.54], [-0.93, 1.88, 10.84], [-0.92, 3.61, 11.07], [-0.92, 3.77, 12.73], [0.92, 9.62, 13.33], [0.92, 9.45, 14.99], [-2.77, 3.82, 15.21], [-0.92, 1.95, 15.52], [0.92, 9.75, 17.34], [2.77, 7.89, 17.65], [-0.92, 2.25, 17.87], [-0.92, 2.08, 19.54], [0.92, 7.94, 20.13], [0.94, 8.0, 21.79], [0.92, 9.81, 22.04], [2.75, 7.85, 22.52], [-2.72, 3.95, 24.12], [-0.93, 1.91, 24.44], [-0.92, 3.71, 24.59], [-0.88, 3.32, 26.56], [-2.54, 14.49, 39.45], [-3.92, 5.72, 39.4], [-4.15, 8.15, 38.79], [-1.85, 7.18, 38.79], [-5.08, 6.2, 37.25], [-2.77, 5.22, 37.25], [-5.31, 8.64, 36.55], [-3.0, 7.66, 36.53], [-2.54, 14.49, 35.07], [-3.93, 5.71, 35.07], [-4.16, 8.15, 34.3], [-1.85, 7.18, 34.3], [-5.08, 6.2, 32.89], [-2.77, 5.22, 32.89], [-5.32, 8.64, 32.07], [-3.0, 7.68, 32.08], [-2.58, 14.52, 30.66], [-3.95, 5.73, 30.67], [-4.16, 8.13, 29.82], [-1.83, 7.24, 29.83], [-5.16, 6.16, 28.5], [-2.78, 5.38, 28.53], [-5.37, 8.63, 27.71], [-2.89, 7.81, 27.51], [-4.38, 10.59, 39.45], [-2.08, 9.62, 39.4], [-2.31, 12.05, 38.79], [-0.01, 11.08, 38.79], [-3.23, 10.1, 37.25], [-0.93, 9.13, 37.25], [-3.46, 12.54, 36.55], [-1.16, 11.56, 36.53], [-4.39, 10.59, 35.07], [-2.08, 9.61, 35.07], [-2.31, 12.05, 34.3], [-0.01, 11.08, 34.3], [-3.23, 10.1, 32.89], [-0.93, 9.13, 32.89], [-3.47, 12.55, 32.11], [-1.15, 11.56, 32.1], [-4.39, 10.57, 30.66], [-2.05, 9.63, 30.7], [-2.33, 12.06, 29.93], [0.04, 11.13, 29.86], [-3.18, 10.06, 28.53], [-0.84, 9.19, 28.5], [-3.45, 12.43, 27.75], [-1.28, 11.49, 27.8], [0.22, 8.64, 39.45], [2.53, 7.67, 39.4], [-1.39, 2.3, 38.79], [-6.46, 9.13, 38.79], [1.38, 8.15, 37.25], [-3.7, 14.98, 37.25], [1.14, 10.59, 36.55], [-0.24, 1.81, 36.53], [0.22, 8.64, 35.07], [2.53, 7.66, 35.07], [-1.39, 2.3, 34.3], [-6.46, 9.13, 34.3], [1.38, 8.15, 32.89], [-3.7, 14.98, 32.89], [1.16, 10.58, 32.08], [-0.24, 1.81, 32.03], [0.25, 8.65, 30.65], [2.52, 7.67, 30.62], [-1.4, 2.3, 29.75], [-6.52, 9.1, 29.74], [1.39, 8.16, 28.38], [-3.73, 14.89, 28.4], [-2.6, 2.96, 27.63], [-0.26, 1.82, 27.39], [-1.62, 4.74, 39.45], [0.68, 3.76, 39.4], [0.46, 6.2, 38.79], [-4.62, 13.03, 38.79], [-0.47, 4.25, 37.25], [-5.54, 11.08, 37.25], [-0.7, 6.69, 36.55], [1.6, 5.71, 36.53], [-1.62, 4.74, 35.07], [0.68, 3.76, 35.07], [0.45, 6.2, 34.3], [-4.61, 13.03, 34.3], [-0.47, 4.25, 32.89], [-5.54, 11.08, 32.89], [-0.7, 6.7, 32.07], [1.6, 5.71, 32.07], [-1.6, 4.74, 30.67], [0.68, 3.76, 30.61], [0.48, 6.2, 29.82], [-4.63, 13.0, 29.86], [-0.49, 4.33, 28.42], [-5.55, 10.96, 28.42], [-0.56, 6.69, 27.72], [1.61, 5.65, 27.57]], "largest_force_eV_per_A": 0.274}, "notes_on_the_results": {"warnings": ["The Fermi level has reached r²SCAN's own conduction band, whose carriers hold it back, so the barriers are less sure. The edges are read just behind the relaxed atoms.", "Relaxation hadn't settled in the joined cell (0.27 eV/Å)."]}, "run_times": ["structure search with the learned potential PET-MAD and D3 (240 atoms): 934 s on 16 vCPUs (AMD EPYC).", "r²SCAN+rVV10 potentials and edges of a bulk crystal in our DFT code (16 atoms): 6 s on 16 vCPUs (AMD EPYC).", "HSE06 band edges of a bulk crystal in our DFT code (16 atoms): 13 s on 16 vCPUs (Intel Xeon).", "r²SCAN+rVV10 relaxation of a slab in our DFT code, 7 runs (96 to 240 atoms): 63 to 3,663 s each on 16 vCPUs (AMD EPYC, Intel Xeon).", "r²SCAN+rVV10 single point of a slab in our DFT code, 2 runs (240 atoms): 603 to 657 s each on 60 vCPUs (Intel Xeon).", "r²SCAN+rVV10 single point of a slab in our DFT code, 3 runs (96 to 144 atoms): 110 to 140 s each on 16 vCPUs (AMD EPYC, Intel Xeon)."]}